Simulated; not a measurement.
{"reaction": "BH2CH3 + H2 → BH3 + CH4", "what": "Hydrogenolysis in the gas: one H of H2 takes the place of CH3 on B, and that leaves with the other.", "about": "One reaction of two uncharged molecules in the gas. The first is a precursor for atomic layer or chemical vapour deposition, a fragment of one or the product of its earlier exchanges, and the other a co-reactant, etchant, by-product or radical that it may meet. Such reactions run where doses overlap, and are only analogues of those on a surface. The reaction was listed by rule, so the same pair may react faster in another way, and its molecules may never have been made. Each is taken as a monomer, though some, such as BH3 and many of Al's, dimerise. Formulas show which atoms are joined, and no multiple bonds.", "method": {"program": "PySCF 2.15.1, in Gaussian basis sets with density fitting. Elements beyond Kr have scalar-relativistic core potentials, and lighter ones no relativity.", "search": "The learned potential OrbMol-v2 searched each molecule's shapes, conformers and spins. It sought the path from random guesses with the bonds half made, and by drawing the free molecules together, and followed each saddle down on both sides. Isomers of one complex are taken to interconvert freely.", "structures": "The lowest few forms of each molecule and the lowest path's saddles were relaxed in ωB97X-D3(BJ), in def2-TZVP with def2-SVP on C and H. So were that path's intermediates, and the reactants' complex and the deepest one where the potential binds them by over 34 kJ/mol, in one whole spin. That functional also gave the harmonic vibrations (by finite differences), the dipoles, the Mayer bond orders and the Hirshfeld charges, whose free atoms are spherical, spin-restricted Hartree–Fock ones.", "energies": "Single points on those structures in def2-TZVPD, with no counterpoise correction. ωB97M-V is the main method, and each molecule has the spin that is lowest in it. Open shells are unrestricted, and so is a singlet saddle, pair's complex or molecule with a partly filled d shell, where ωB97X-D3(BJ) finds that lower. Those states were tested for stability only in that functional, from which the others start. The d⁰ molecules of Cr, Ru and Os were tested too, unless a doubt says otherwise, but are taken as open shells only where all four functionals prefer that by 8 kJ/mol or more, since exact exchange favours it. Other singlet molecules are restricted and untested. r²SCAN has no exact exchange, and usually puts barriers too low. Spin–orbit coupling is left out, but for the levels of free O, OH and halogen atoms, which are from separate first-order PBE0 runs in our DFT code.", "CCSD(T)": "On restricted Hartree–Fock orbitals with a frozen core, in def2-TZVPP, plus MP2's change on going to def2-QZVPP. It isn't extrapolated to a complete basis. Transition metals' outer s and p shells, and the d shells of Ga to Br and In to I, are correlated in these valence bases with no counterpoise correction, which overbinds their saddles and complexes (by up to 26 kJ/mol, or 39%, in a few tests in MP2).", "thermal_terms": "Ideal gases at 1 bar, of rigid rotors with unscaled harmonic vibrations, each in one conformer. The entropy of modes under about 100 cm⁻¹ is damped by Grimme's formula. All the methods share these terms.", "rates": "Transition-state theory from the free reactants over each saddle, with Eckart's tunnelling. That is in series with their meeting, as hard spheres 5 Å across, and with the products' parting, by detailed balance with such a meeting (or for a single product, with its falling apart at kT/h). They're forward rates, in the limit of high pressure, with any complex in a steady state. An error of 10 kJ/mol changes one eightfold at 300 °C. The shared entropies' error can be tenfold too, and isn't in the spread."}, "known_errors": ["Against measurements on small molecules, ωB97M-V missed three of our five marks. Its reaction enthalpies are off by 7 kJ/mol on average (8%) in 27 cases with no transition metal, which passed, and by 20 (24%) in 14 with one, which missed. Its 16 rates of abstraction are off threefold on average, which passed. Its 12 other rates are off twentyfold, and their changes between like cases by 106%, which missed. The worst are its only two of transition metals: Ti(NMe2)4 with NH3 is ten million times too slow, for no known reason, and Fe(CO)4 with H2, which changes spin, 20,000 times too fast. Its 20 activation energies are off by 7 kJ/mol (42%), which missed. In that order CCSD(T), which lacks that Ti case, is off by 6%, 16%, elevenfold, eightfold and 21%. Four more cases have no calculated rate. Nearly all the rates are of silanes and germanes, and none is of Mo, W, Ru, Rh or Ir, nor of an exchange between centres, a silylation, an addition to an oxo or a transfer of O.", "In 47 random cases with a rate, most of them small, a separate search from other random starts gave one over ten times higher in 1 (2%), by 300,000 times, and over ten times lower in 2.", "DFT refines only the potential's lowest saddle for a stage, unless that fails. "], "molecules": {"BH2CH3": {"spin": "singlet", "reacting_bonds": ["B–C 1.56 Å, order 1.16"], "charges_e": ["B +0.18"], "dipole_D": 0.71, "symmetry_number": 1}, "H2": {"spin": "singlet", "reacting_bonds": ["H–H 0.76 Å, order 1.00"], "dipole_D": 0.0, "symmetry_number": 2}, "BH3": {"spin": "singlet", "reacting_bonds": ["B–H 1.20 Å, order 0.98"], "charges_e": ["B +0.18"], "dipole_D": 0.0, "symmetry_number": 6}, "CH4": {"spin": "singlet", "reacting_bonds": ["H–C 1.10 Å, order 1.00"], "dipole_D": 0.0, "symmetry_number": 12}}, "reaction_enthalpy_at_298_K_kJ_mol": {"ωB97M-V": -1.2, "PW6B95-D3(BJ)": -1.5, "PBE0-D3(BJ)": 0.8, "r²SCAN-D4": 3.2, "CCSD(T)": -4.8, "range": "8.0 kJ/mol, of values near zero", "signs": "differ"}, "of_which_zero_point_kJ_mol": 13.3, "reaction_entropy_at_298_K_J_mol_K": -3.4, "ωB97M-V_reaction_free_energy_at_1_bar_kJ_mol": {"100 °C": 0.1, "200 °C": 0.9, "300 °C": 2.1, "400 °C": 3.5}, "paths": [{"whole_spin": "singlet", "tries": 192, "path": "The lowest found. A lower one may exist.", "stages": [{"saddle_between": "the reactants' complex and the products' complex, by descents in DFT", "imaginary_mode_cm-1": "1130i", "enthalpy_over_the_free_reactants_at_298_K_kJ_mol": {"ωB97M-V": 74.3, "PW6B95-D3(BJ)": 66.0, "PBE0-D3(BJ)": 51.4, "r²SCAN-D4": 55.3, "CCSD(T)": 80.5, "range": "29.1 kJ/mol, 44% of their mean size", "signs": "agree"}, "of_which_zero_point_kJ_mol": 23.9, "entropy_at_298_K_J_mol_K": -126.8, "parting": ["B–C 1.77 Å, order 0.70", "H–H 1.11 Å, order 0.34"], "forming": ["B–H 1.28 Å, order 0.57", "H–C 1.44 Å, order 0.32"], "other_bonds_between_the_two": ["B–H 1.25 Å, order 0.34"], "charge_on_the_first_reactants_atoms_e": -0.11, "structure_Å": "B 0.00 0.00 0.00; H 0.96 0.08 -0.70; H 0.04 -0.25 1.17; C -1.11 -1.15 -0.75; H -0.49 -2.04 -0.60; H -1.28 -1.05 -1.83; H -2.07 -1.33 -0.24; H -0.58 1.13 -0.09; H -1.12 0.26 -0.50"}]}], "rates": {"°C": [100, 200, 300, 400], "log10_rate_constant_cm3_per_molecule_and_s": {"ωB97M-V": [-23.0, -20.9, -19.5, -18.4], "PW6B95-D3(BJ)": [-21.9, -20.0, -18.7, -17.8], "PBE0-D3(BJ)": [-19.9, -18.4, -17.4, -16.7], "r²SCAN-D4": [-20.4, -18.8, -17.7, -17.0], "CCSD(T)": [-23.9, -21.6, -20.0, -18.9], "range": [4.0, 3.2, 2.6, 2.2]}, "ωB97M-V_log10_chance_per_collision": [-14.2, -12.1, -10.8, -9.8], "ωB97M-V_limited_at_300_°C_by": "a saddle", "ωB97M-V_tunnelling_factor_at_the_highest_saddle": [2.5, 1.7, 1.4, 1.3]}, "run_times": ["search over shapes, conformers and spins, with the learned potential OrbMol-v2, 4 runs (2 to 7 atoms): 9 to 16 s each on 4 vCPUs (AMD EPYC, Intel Xeon).", "ωB97X-D3(BJ) relaxations and vibrations, and single points in four functionals, in PySCF, 4 runs (2 to 7 atoms): 8 to 70 s each on 4 vCPUs (AMD EPYC, Intel Xeon).", "search for a reaction's path, with the learned potential OrbMol-v2, 2 runs (9 atoms): 89 to 193 s each on 16 vCPUs (Intel Xeon).", "ωB97X-D3(BJ) saddle search and vibrations, and single points in four functionals, in PySCF (9 atoms): 141 s on 4 vCPUs (AMD EPYC).", "CCSD(T) in a triple-zeta basis, and MP2 in that and a quadruple-zeta one, in PySCF, 5 runs (2 to 9 atoms): 4 to 41 s each on 4 vCPUs (AMD EPYC)."]}